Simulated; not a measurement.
{"material": "F-43m SiC(110) on P3₁21 Te(10-10)", "family": "junctions of semiconductors and insulators", "design": {"substrate": "Te", "film": "SiC", "fit": 1}, "method": "One abrupt interface between two stoichiometric slabs in vacuum, at 0 K, with the film strained to the substrate. Indices are on the axes of each space group's standard setting. Each crystal was relaxed beforehand in r²SCAN+rVV10 in VASP. The learned potential PET-MAD ranked its faces and endings, and with D3 chose the arrangement, and but for magnetic metals and some other magnets set the film's thinning and inner displacements and each slab's far face, which DFT holds as they are. r²SCAN+rVV10 in our DFT code (PAW, 480 eV, dipole correction) relaxed up to 6 Å on each side of the interface, and the same atoms of each slab alone, for up to three pairs of endings. The values are those of the pair with the highest work of separation less the cost of its two cuts, which is the potential's less what the bare slabs gain in DFT. Band edges are those of the unstrained bulk crystals in HSE06, plus any spin–orbit shift from r²SCAN in VASP, lined up by the atoms' potentials in each slab's middle, and followed to the interface along any field there.", "check_against_measurements": {"summary": "The valence offsets were compared with published measurements on 103 pairs, whatever face was measured, and the conduction offsets on 40, many of them derived from measured gaps. They were 0.91 and 0.93 eV off (root mean square). Half of the valence offsets were within 0.38 eV, but 19 missed by over 1 eV, and the worst by 3.9 eV. Sorted afterwards, those with a face that is said to be made neutral by a partly filled plane, or with a warning of a field, did no better than predicting no change, and those with a gap of over 6 eV were about 1.2 eV off. The work and the dipole are unchecked. About a fifth of the library was added after this comparison: most of its magnets, ordered alloys and semimetals, every crystal of over 24 atoms, and those with Pr, Nd or a noble gas.", "properties": {"valence offset": {"bar": "missed, with a mean error in a change of 0.92 eV, against a bar of 0.35 and 1.76 for predicting no change", "least_change_taken_as_resolved": "0.95 eV"}, "conduction offset": {"bar": "missed, with a mean error in a change of 0.70 eV, against a bar of 0.35 and 1.42 for predicting no change", "least_change_taken_as_resolved": "0.95 eV"}}}, "known_limit": "Our DFT code often warns that a k-mesh, which is shifted off Γ, lacks the crystal's symmetry. For 107 bulk crystals with that warning, the HSE06 gaps were within 0.1 eV of VASP's. Its effect on the slabs is untested.", "warnings": ["Nothing tests how far the two crystals would react in time, or whether this interface could be grown. Other faces, endings or oxygen contents can give very different values."], "caution": "Some of these results are doubtful; see the notes after them.", "substrate": {"formula": "Te", "space_group": "P3_121", "lattice_lengths_A": [4.467, 4.467, 5.95], "face": "(10-10)", "cells_in_the_ending": 1, "outer_planes_before_relaxing": "Te, Te at 1.0 Å, Te at 2.1 Å", "hse06_gap_eV": 0.41, "r2scan_rvv10_gap_without_spin_orbit_coupling_eV": 0.34, "spin_orbit_coupling_included": true, "bare_ionisation_energy_eV": 4.7, "bare_electron_affinity_eV": 4.29}, "film": {"formula": "SiC", "space_group": "F-43m", "lattice_lengths_A": [4.35, 4.35, 4.35], "face": "(110)", "cells_in_the_ending": 1, "outer_planes_before_relaxing": "SiC, SiC at 1.5 Å", "on_the_relaxed_bare_face": "each element's outermost atom lies at a depth of 0.0 Å for C and 0.2 Å for Si", "note": "The lattice lengths are the unstrained crystal's, and the bare levels the strained film's.", "hse06_gap_eV": 2.22, "r2scan_rvv10_gap_without_spin_orbit_coupling_eV": 1.68, "spin_orbit_coupling_included": false, "bare_ionisation_energy_eV": 6.68, "bare_electron_affinity_eV": 4.46}, "fit": "2 cells of SiC(110) on 1 of Te(10-10), with [001] along [1-210], in 26.6 Å² and 66 atoms; the film is strained by +2.7% and −3.3% in the plane and −0.5% along its normal", "values": {"valence_offset_eV": -1.67, "conduction_offset_eV": 0.14, "work_of_separation_J_per_m2": 1.63, "shortest_distance_across_A": 2.24, "interface_dipole_eV": 0.31, "alignment": "between types I and II, as the two conduction edges are nearly level"}, "standard_errors": {}, "definitions": {"valence_offset_eV": "The film's valence edge less the substrate's.", "conduction_offset_eV": "The film's conduction edge less the substrate's.", "work_of_separation_J_per_m2": "The energy to part the interface into two relaxed slabs, with the film still strained.", "shortest_distance_across_A": "The shortest distance between an atom of the substrate and one of the film.", "interface_dipole_eV": "How far joining raises the film's levels against the substrate's, from where a common vacuum level puts them."}, "search": ["the learned potential PET-MAD, with D3's dispersion, relaxed 32 placings, and has a work of separation of 1.69 J/m² for this one", "Te ends, before relaxing and in one cell of its face, in Te, Te at 1.0 Å, Te at 2.1 Å", "SiC ends, before relaxing and in one cell of its face, in SiC, SiC at 1.5 Å"], "other_endings": [], "bonding": "shortest distance across 2.24 Å (C–Te, the film's atom first); contacts within 1.17 times their covalent radii and 0.7 Å of both atoms' shortest: C–Te 3.8 per nm² at 2.24 Å, Si–Te 7.5 per nm² at 2.53–2.74 Å", "structure": {"cell_A": [[4.467, 0.0, 0.0], [0.0, 5.95, 0.0], [0.0, 0.0, 53.76]], "symbols": "Te Te Te Te Te Te Te Te Te Te Te Te Te Te Te Te Te Te Si C Si C Si C Si C Si C Si C Si C Si C Si C Si C Si C Si C Si C Si C Si C Si C Si C Si C Si C Si C Si C Si C Si C Si C", "substrate_atoms": 18, "positions_from_the_learned_potential_A": [[2.75, 5.84, 6.85], [1.07, 1.9, 7.77], [2.82, 3.88, 8.88], [0.57, 5.94, 10.78], [3.28, 1.98, 11.79], [0.59, 3.97, 12.81], [2.83, 0.0, 14.63], [1.05, 1.98, 15.66], [2.83, 3.97, 16.68], [0.59, 0.0, 18.5], [3.28, 1.98, 19.52], [0.59, 3.97, 20.55], [2.83, 0.0, 22.37], [1.05, 1.98, 23.39], [3.28, 4.47, 24.63], [0.16, 0.81, 25.72], [1.34, 3.37, 27.71], [2.52, 5.8, 28.56], [2.45, 1.79, 46.65], [1.57, 0.3, 46.91], [0.44, 0.3, 45.45], [3.8, 1.79, 45.41], [2.67, 1.79, 43.84], [1.54, 0.3, 43.87], [0.44, 0.31, 42.34], [3.78, 1.79, 42.33], [2.67, 1.79, 40.81], [1.54, 0.31, 40.81], [0.44, 0.31, 39.28], [3.78, 1.79, 39.28], [2.67, 1.79, 37.75], [1.54, 0.31, 37.75], [0.44, 0.31, 36.22], [3.78, 1.79, 36.22], [2.67, 1.8, 34.7], [1.55, 0.31, 34.71], [0.43, 0.31, 33.21], [3.77, 1.8, 33.16], [2.69, 1.8, 31.6], [1.58, 0.31, 31.73], [0.46, 0.32, 30.28], [3.81, 1.72, 30.13], [2.45, 4.77, 46.65], [1.57, 3.28, 46.91], [0.44, 3.28, 45.45], [3.8, 4.77, 45.41], [2.67, 4.77, 43.84], [1.54, 3.28, 43.87], [0.44, 3.28, 42.34], [3.78, 4.77, 42.33], [2.67, 4.77, 40.81], [1.54, 3.28, 40.81], [0.44, 3.28, 39.28], [3.78, 4.77, 39.28], [2.67, 4.77, 37.75], [1.54, 3.28, 37.75], [0.44, 3.28, 36.22], [3.78, 4.77, 36.22], [2.67, 4.76, 34.7], [1.54, 3.28, 34.67], [0.44, 3.28, 33.14], [3.78, 4.76, 33.17], [2.66, 4.76, 31.67], [1.52, 3.29, 31.54], [0.3, 3.25, 30.0], [3.78, 4.84, 30.16]], "relaxed_positions_A": [[2.75, 5.84, 6.85], [1.07, 1.9, 7.77], [2.82, 3.88, 8.88], [0.57, 5.94, 10.78], [3.28, 1.98, 11.79], [0.59, 3.97, 12.81], [2.83, 0.0, 14.63], [1.05, 1.98, 15.66], [2.83, 3.97, 16.68], [0.59, 0.0, 18.5], [3.28, 1.98, 19.52], [0.59, 3.97, 20.55], [2.83, 0.0, 22.37], [1.05, 1.98, 23.39], [3.29, 4.43, 24.58], [0.25, 0.75, 25.68], [1.38, 3.4, 27.72], [2.55, 5.88, 28.58], [2.44, 1.81, 46.68], [1.57, 0.32, 46.94], [0.44, 0.32, 45.48], [3.8, 1.81, 45.44], [2.67, 1.81, 43.87], [1.54, 0.32, 43.9], [0.44, 0.33, 42.37], [3.78, 1.81, 42.37], [2.67, 1.81, 40.84], [1.54, 0.32, 40.84], [0.44, 0.32, 39.31], [3.77, 1.81, 39.31], [2.67, 1.81, 37.78], [1.54, 0.32, 37.78], [0.44, 0.32, 36.25], [3.77, 1.81, 36.25], [2.67, 1.82, 34.72], [1.54, 0.33, 34.73], [0.43, 0.33, 33.22], [3.77, 1.82, 33.19], [2.68, 1.82, 31.62], [1.58, 0.33, 31.75], [0.46, 0.34, 30.31], [3.8, 1.74, 30.14], [2.44, 4.78, 46.68], [1.57, 3.3, 46.94], [0.44, 3.3, 45.48], [3.8, 4.78, 45.44], [2.67, 4.79, 43.87], [1.54, 3.3, 43.9], [0.44, 3.3, 42.37], [3.78, 4.79, 42.37], [2.67, 4.79, 40.84], [1.54, 3.3, 40.84], [0.44, 3.3, 39.31], [3.77, 4.79, 39.31], [2.67, 4.79, 37.78], [1.54, 3.3, 37.78], [0.44, 3.3, 36.25], [3.77, 4.79, 36.25], [2.67, 4.78, 34.72], [1.54, 3.3, 34.7], [0.44, 3.3, 33.16], [3.78, 4.78, 33.19], [2.66, 4.78, 31.68], [1.52, 3.31, 31.56], [0.3, 3.28, 30.0], [3.77, 4.87, 30.16]], "largest_force_eV_per_A": 0.015}, "notes_on_the_results": {"warnings": ["The joined cell has rearranged, moving an atom of Te in Te by 3.2 Å, and another search could end elsewhere."]}, "run_times": ["structure search with the learned potential PET-MAD and D3 (66 atoms): 207 s on 16 vCPUs (Intel Xeon).", "r²SCAN+rVV10 potentials and edges of a bulk crystal in our DFT code, 2 runs (2 to 3 atoms): 4 to 6 s each on 16 vCPUs (AMD EPYC, Intel Xeon).", "HSE06 band edges of a bulk crystal in our DFT code, 2 runs (2 to 3 atoms): 7 to 8 s each on 16 vCPUs (AMD EPYC, Intel Xeon).", "r²SCAN+rVV10 relaxation of a slab in our DFT code, 3 runs (18 to 66 atoms): 68 to 173 s each on 16 vCPUs (Intel Xeon).", "r²SCAN+rVV10 single point of a slab in our DFT code, 3 runs (18 to 66 atoms): 20 to 113 s each on 16 vCPUs (Intel Xeon)."]}